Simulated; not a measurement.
{"formula": "SrGeOS2", "space_group": "P2_12_12_1", "property": "phonon spectrum", "method": {"name": "harmonic phonons by finite displacements in r²SCAN", "program": "The DFT code for the forces and phonopy 4.13 for the interpolation, with our own scripts for the force constants and sums", "known_error": "In our tests of r²SCAN on insulators without moments, the highest optical frequency at Γ, without any longitudinal shift, was typically 1.3% from the measured one (91 crystals) and the entropy at 298 K 1.2% (62), with nine in ten within about 6 and 4%, but one soft polar mode was 30% too low."}, "notes": ["The force constants are from frozen waves at 8 distinct wavevectors, on a superlattice that is at least 9 Å across.", "The LO–TO splitting is from Born charges and ε∞ found by perturbation theory with r²SCAN.", "The optical frequencies at Γ are without the shift of the longitudinal modes.", "On a superlattice under 10 Å across the displacements may be off by 5% or more, since it has few of the long waves on which they rest.", "The sums over the modes are given whether or not the crystal survives to each temperature, and leave out anharmonicity and thermal expansion.", "An instability between the calculated wavevectors could be missed, as could a weak one to a uniform strain.", "The Debye temperature is that of a Debye spectrum with the same mean frequency, and can lie far from the usual one, which rests on the sound waves.", "The dispersion's lines are in the reciprocal axes of the conventional cell, and run from Γ up to the wave that doubles the primitive cell. A point with * is interpolated, which is least sure for the lowest branches, and can make a real mode imaginary. At ζ = 0 the longitudinal modes have their shift for that direction. On a superlattice under 10 Å across, a low mode with * can be off by half or more, as one was in our test of HfVGe.", "Wavevectors q are in the reciprocal axes of the conventional cell.", "The remaining notes are on the crystal's structure and ground state.", "The gap in r²SCAN is typically 20 to 30% too narrow, by our tests."], "values": {"has_imaginary_modes": false, "highest_frequency_cm-1": 835, "optical_frequencies_at_gamma_cm-1": [44, 48, 54, 66, 67, 74, 78, 81, 84, 92, 96, 104, 110, 114, 120, 126, 130, 139, 142, 142, 143, 144, 159, 166, 168, 182, 184, 190, 193, 202, 206, 206, 206, 218, 221, 264, 266, 275, 280, 327, 332, 398, 399, 429, 431, 450, 451, 454, 473, 508, 510, 536, 546, 744, 744, 813, 821], "highest_longitudinal_frequency_at_gamma_cm-1": 835, "frequencies_at_zone_boundary_cm-1": {"q = (0, 0, 1/2)": [32, 32, 36, 36, 42, 42, 64, 64, 74, 74, 84, 84, 92, 92, 109, 109, 126, 126, 130, 130, 135, 135, 144, 144, 153, 153, 169, 169, 180, 180, 198, 198, 205, 205, 209, 209, 221, 221, 265, 265, 280, 280, 333, 333, 401, 401, 430, 430, 453, 453, 469, 469, 509, 509, 548, 548, 744, 744, 825, 825], "q = (0, 1/2, 0)": [37, 37, 49, 49, 59, 59, 64, 64, 81, 81, 86, 86, 94, 94, 99, 99, 118, 118, 135, 135, 139, 139, 152, 152, 156, 156, 164, 164, 182, 182, 191, 191, 198, 198, 207, 207, 221, 221, 263, 263, 278, 278, 334, 334, 405, 405, 429, 429, 450, 450, 466, 466, 510, 510, 560, 560, 744, 744, 826, 826], "q = (0, 1/2, 1/2)": [39, 39, 47, 47, 51, 51, 66, 66, 83, 83, 88, 88, 99, 99, 99, 99, 122, 122, 132, 132, 143, 143, 143, 143, 153, 153, 163, 163, 185, 185, 192, 192, 201, 201, 206, 206, 222, 222, 263, 263, 278, 278, 334, 334, 404, 404, 429, 429, 450, 450, 465, 465, 510, 510, 559, 559, 744, 744, 828, 828], "q = (1/2, 0, 0)": [47, 47, 59, 59, 70, 70, 83, 83, 94, 94, 97, 97, 100, 100, 105, 105, 118, 118, 129, 129, 139, 139, 151, 151, 171, 171, 171, 171, 189, 189, 192, 192, 202, 202, 207, 207, 207, 207, 218, 218, 319, 319, 319, 319, 406, 406, 409, 409, 449, 449, 459, 459, 519, 519, 520, 520, 791, 791, 796, 796], "q = (1/2, 0, 1/2)": [53, 53, 56, 56, 70, 70, 75, 75, 92, 92, 94, 94, 104, 104, 104, 104, 126, 126, 128, 128, 144, 144, 145, 145, 171, 171, 171, 171, 190, 190, 191, 191, 203, 203, 207, 207, 208, 208, 217, 217, 318, 318, 320, 320, 407, 407, 408, 408, 451, 451, 457, 457, 518, 518, 520, 520, 792, 792, 794, 794], "q = (1/2, 1/2, 0)": [59, 59, 65, 65, 72, 72, 80, 80, 86, 86, 87, 87, 106, 106, 114, 114, 119, 119, 126, 126, 141, 141, 152, 152, 167, 167, 175, 175, 188, 188, 192, 192, 202, 202, 203, 203, 210, 210, 211, 211, 319, 319, 320, 320, 406, 406, 409, 409, 451, 451, 458, 458, 521, 521, 521, 521, 791, 791, 793, 793], "q = (1/2, 1/2, 1/2)": [63, 63, 63, 63, 73, 73, 73, 73, 88, 88, 88, 88, 113, 113, 113, 113, 120, 120, 120, 120, 146, 146, 146, 146, 172, 172, 172, 172, 191, 191, 191, 191, 202, 202, 202, 202, 211, 211, 211, 211, 319, 319, 319, 319, 407, 407, 407, 407, 455, 455, 455, 455, 521, 521, 521, 521, 792, 792, 792, 792]}, "dispersion_cm-1": {"(ζ, 0, 0)": {"ζ = 0": [0, 0, 0, 44, 48, 54, 66, 67, 75, 78, 81, 92, 94, 96, 104, 111, 114, 120, 126, 133, 139, 142, 143, 144, 145, 159, 166, 168, 181, 184, 193, 194, 202, 206, 206, 210, 218, 257, 264, 266, 275, 280, 327, 332, 398, 399, 429, 431, 450, 451, 454, 479, 508, 510, 536, 546, 744, 779, 813, 821], "ζ = 1/4*": [37, 39, 48, 59, 59, 63, 64, 72, 82, 87, 88, 100, 100, 102, 106, 110, 115, 122, 123, 130, 139, 144, 146, 146, 152, 159, 162, 175, 178, 186, 189, 195, 203, 203, 207, 209, 217, 237, 244, 248, 281, 291, 332, 339, 400, 400, 420, 422, 449, 450, 455, 471, 510, 511, 530, 536, 765, 784, 807, 810], "ζ = 1/2": [47, 47, 59, 59, 70, 70, 83, 83, 94, 94, 97, 97, 100, 100, 105, 105, 118, 118, 129, 129, 139, 139, 151, 151, 171, 171, 171, 171, 189, 189, 192, 192, 202, 202, 207, 207, 207, 207, 218, 218, 319, 319, 319, 319, 406, 406, 409, 409, 449, 449, 459, 459, 519, 519, 520, 520, 791, 791, 796, 796]}, "(0, ζ, 0)": {"ζ = 0": [0, 0, 0, 48, 48, 54, 66, 67, 74, 80, 81, 84, 94, 96, 104, 110, 114, 120, 130, 130, 139, 142, 143, 144, 146, 159, 168, 175, 181, 184, 190, 193, 202, 206, 206, 218, 220, 221, 263, 266, 275, 281, 327, 337, 398, 412, 429, 431, 450, 451, 464, 473, 508, 510, 536, 572, 744, 744, 813, 834], "ζ = 1/4*": [24, 25, 42, 46, 53, 61, 65, 67, 73, 81, 81, 85, 91, 91, 104, 109, 115, 121, 134, 134, 138, 139, 146, 148, 148, 158, 167, 172, 180, 188, 188, 192, 200, 200, 206, 214, 221, 221, 263, 265, 276, 280, 330, 337, 401, 410, 429, 430, 450, 450, 464, 469, 509, 510, 546, 569, 744, 744, 818, 832], "ζ = 1/2": [37, 37, 49, 49, 59, 59, 64, 64, 81, 81, 86, 86, 94, 94, 99, 99, 118, 118, 135, 135, 139, 139, 152, 152, 156, 156, 164, 164, 182, 182, 191, 191, 198, 198, 207, 207, 221, 221, 263, 263, 278, 278, 334, 334, 405, 405, 429, 429, 450, 450, 466, 466, 510, 510, 560, 560, 744, 744, 826, 826]}, "(0, 0, ζ)": {"ζ = 0": [0, 0, 0, 44, 49, 54, 66, 67, 74, 78, 81, 84, 92, 104, 104, 110, 114, 126, 130, 132, 139, 142, 142, 143, 144, 159, 166, 172, 181, 184, 190, 199, 202, 206, 206, 217, 218, 221, 263, 266, 280, 281, 332, 333, 399, 404, 429, 431, 450, 454, 465, 473, 508, 510, 546, 549, 744, 744, 821, 829], "ζ = 1/4*": [17, 19, 24, 44, 45, 49, 63, 71, 72, 76, 83, 84, 92, 96, 109, 109, 118, 127, 130, 131, 137, 137, 142, 145, 149, 157, 167, 171, 181, 181, 194, 199, 203, 206, 206, 213, 221, 221, 264, 266, 280, 281, 332, 333, 399, 403, 429, 430, 451, 454, 466, 472, 508, 510, 547, 548, 744, 744, 822, 828], "ζ = 1/2": [32, 32, 36, 36, 42, 42, 64, 64, 74, 74, 84, 84, 92, 92, 109, 109, 126, 126, 130, 130, 135, 135, 144, 144, 153, 153, 169, 169, 180, 180, 198, 198, 205, 205, 209, 209, 221, 221, 265, 265, 280, 280, 333, 333, 401, 401, 430, 430, 453, 453, 469, 469, 509, 509, 548, 548, 744, 744, 825, 825]}}, "density_of_states": {"bin_width_cm-1": 50, "percent_of_modes": [4, 17, 18, 14, 11, 4, 4, 0, 7, 6, 6, 1, 0, 0, 1, 3, 3]}, "mean_frequency_cm-1": 257, "mean_frequency_by_element_cm-1": {"Sr": 105, "Ge": 257, "O": 477, "S": 223}, "debye_temperature_of_the_mean_frequency_K": 493, "widest_gap_cm-1": 172, "branch_groups": [{"branches": 44, "range_cm-1": [0, 339], "kinetic_energy_percent": {"S": 42, "Sr": 27, "Ge": 20, "O": 11}}, {"branches": 4, "range_cm-1": [398, 431], "kinetic_energy_percent": {"S": 76, "Ge": 18}}, {"branches": 4, "range_cm-1": [448, 479], "kinetic_energy_percent": {"S": 63, "Ge": 35}}, {"branches": 4, "range_cm-1": [508, 572], "kinetic_energy_percent": {"O": 77, "Ge": 20}}, {"branches": 4, "range_cm-1": [744, 835], "kinetic_energy_percent": {"O": 92}}], "zero_point_energy_meV_per_atom": 47.8, "vibrational_free_energy_meV_per_atom": {"50 K": 47, "100 K": 44, "200 K": 27, "298 K": 1, "600 K": -117, "1000 K": -331}, "vibrational_entropy_J_per_K_mol_atoms": {"50 K": 3.6, "100 K": 10.2, "200 K": 21.1, "298 K": 29.1, "600 K": 45.0, "1000 K": 57.3}, "isochoric_heat_capacity_J_per_K_mol_atoms": {"50 K": 6.4, "100 K": 12.7, "200 K": 18.6, "298 K": 21.2, "600 K": 23.8, "1000 K": 24.5}, "isochoric_specific_heat_at_298_K_J_per_g_K": 0.441, "mean_on_site_force_constant_N_per_m": {"Sr": 70, "Ge": 409, "O": 273, "S": 126}, "rms_displacement_along_one_axis_at_298_K_Å": {"Sr": 0.123, "Ge": 0.096, "O": 0.113, "S": 0.126}, "rms_displacement_along_one_axis_at_0_K_Å": {"Sr": 0.048, "Ge": 0.04, "O": 0.06, "S": 0.059}, "rms_displacement_by_axis_at_298_K_Å": {"Sr": {"a": 0.121, "b": 0.112, "c": 0.135}, "Ge": {"a": 0.095, "b": 0.095, "c": 0.099}, "O": {"a": 0.11, "b": 0.105, "c": 0.124}, "S": {"a": 0.133, "b": 0.117, "c": 0.129}}}, "structure": {"cell": {"a": 4.69, "b": 8.106, "c": 12.205}, "sites": [["Sr", "4a", 0.1114, 0.0799, 0.1434], ["Ge", "4a", 0.2392, 0.3436, 0.5687], ["O", "4a", 0.022, 0.823, 0.0372], ["S", "4a", 0.0909, 0.4158, 0.0312], ["S", "4a", 0.1086, 0.2622, 0.7299]], "relaxed_in": "r²SCAN", "starting_structure": "a guess, made by putting other elements into another crystal's structure, and relaxing or resizing it with learned potentials"}, "ground_state": {"method": "r²SCAN", "program": "dft", "energy_above_hull_meV_per_atom": 0, "magnetic_order": "none"}, "notes_on_the_results": {"notes": ["The zone's boundary is listed only where a wave doubles the cell. The softest mode there has 46% of its kinetic energy on Sr, 26% on Ge and 22% on S, and moves the atoms mostly along b."]}, "run_times": {"this_property": ["r²SCAN single point (20 atoms, 32 k-points): 28 s on 4 vCPUs (AMD EPYC).", "r²SCAN single point, 136 runs: from 9 s (20 atoms, 32 k-points) to 38 s (40 atoms, 16 k-points) on 16 vCPUs, summing to 43 min.", "r²SCAN DFPT permittivity and Born charges with their ground state (20 atoms, 24 k-points, further k-points of its own for the field's response): 25 s on 16 vCPUs (AMD EPYC).", "phonopy, phonon spectrum and thermal properties from given force constants (20 atoms): 3 s on 4 vCPUs (AMD EPYC).", "phonopy, phonon density of states from given force constants (20 atoms): 2 s on 4 vCPUs (AMD EPYC).", "phonopy, phonon dispersion from given force constants (20 atoms): 1 s on 4 vCPUs (AMD EPYC).", "Together these used 12 vCPU-hours."]}}